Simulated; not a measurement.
{"formula": "Mg6Pt2Ga", "space_group": "Immm", "property": "orbital make-up of the electronic states", "method": {"name": "r²SCAN, with Löwdin's projections of the states", "program": "our DFT code", "known_error": "In our tests on 61 crystals, our DFT code and VASP agreed within 0.05 eV on a centre and 1 point on a share nine times in ten, but another choice of orbitals often changes a share by 10 to 60% of itself, and typically moves a centre by 0.1 eV, or by 0.3 for an early metal's d and 0.7 for a metal's p."}, "notes": ["Our DFT code projects the states on free atoms' orbitals, made orthogonal by Löwdin's method, and our own script averages over energy, so counts and shares are approximate.", "A shell's centre is the mean energy of the middle 80% of its filled states, over all its element's atoms, and its marks are the means around their 10% and 90% points. Its count includes its share of the bonds, so a formally empty shell has one too.", "Energies are from the Fermi level, and states are counted down to −12 eV, or −17 for Ga 4s and Ga 4p. A shell may have gaps between its marks, so its centre is a mean and needn't be a level. Weight in a distant band can pull a mark far out, and the centre too.", "Densities of states are of both spins, and are converged to about 5%, except beside narrow peaks and in dips. Those at the Fermi level are averaged over about 0.1 eV, so beside a steep edge they take in its tail.", "These states are calculated without spin–orbit coupling, which would split Pt 5d."], "caution": "Some of these results are doubtful; see the notes after them.", "structure": {"cell": {"a": 8.222, "b": 8.569, "c": 10.043}, "sites": [["Mg", "8l", 0, 0.1857, 0.1528], ["Mg", "8m", 0.3014, 0, 0.2504], ["Mg", "8n", 0.3108, 0.3009, 0], ["Pt", "4e", 0.1992, 0, 0], ["Pt", "4i", 0, 0, 0.3603], ["Ga", "2b", 0, 0.5, 0.5], ["Ga", "2d", 0.5, 0, 0.5]], "relaxed_in": "r²SCAN", "starting_structure": "a guess, made by putting other elements into a known structure and scaling its cell"}, "values": {"filled_shells": {"Pt 5d": {"electrons_per_atom": 9.5, "centre_eV": -3.57, "lower_mark_eV": -4.6, "upper_mark_eV": -2.2}, "Ga 4s": {"electrons_per_atom": 1.6, "centre_eV": -6.51, "lower_mark_eV": -8.4, "upper_mark_eV": -2.2}, "Ga 4p": {"electrons_per_atom": 3.4, "centre_eV": -2.76, "lower_mark_eV": -5.3, "upper_mark_eV": -0.5}}, "states_at_the_fermi_level_per_eV_per_atom": 0.41, "mean_states_per_eV_per_atom_in_ranges_from_the_fermi_level": {"−1.5 to 0 eV": 0.37, "−0.3 to 0 eV": 0.43, "0 to 0.3 eV": 0.37, "0 to 1.5 eV": 0.33}, "shares_at_the_fermi_level_percent": {"Ga 4p": 18, "Pt 5d": 10, "Ga 4s": 2, "the rest": 70}, "states_at_the_fermi_level_per_eV_per_atom_of_its_element": {"Pt 5d": 0.18, "Ga 4s": 0.081, "Ga 4p": 0.68}}, "ground_state": {"method": "r²SCAN", "program": "our DFT code", "energy_above_hull_meV_per_atom": 80, "magnetic_order": "none"}, "notes_on_the_results": {"notes": ["Within 1.5 eV of the Fermi level the density of states, per eV and atom and averaged over about 0.1 eV, is highest (0.45) at −0.20 eV. It stays above half of that from −1.78 to +0.58 eV, which reaches beyond those 1.5 eV. Within 1.5 eV of the Fermi level it is lowest (0.21) at +0.65 eV.", "The rest of the states lies in shells that aren't named, such as most elements' outer s, or in no orbital, as between the atoms. At the Fermi level it is so large that the named shells are a poor description. Most metals' empty p shells aren't projected on, so their neighbours' counts and shares take in part of that weight."]}, "run_times": {"this_property": ["Our DFT code, r²SCAN single point with density of states (18 atoms, 6×6×6 k-mesh, 11×11×11 k-mesh for the density of states): 40 s on 16 vCPUs (AMD EPYC)."]}}